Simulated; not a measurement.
{"series": "Wet etching by HO₂⁻, as an oxidant, with 2 further water molecules: Si(SiH₃)–SiH₃, with OH or F on the centre", "what_changes": "the number of F groups on the centre", "about": "These values are gathered from the members' own records, and the series may have further members that aren't given here. A pair of members is compared in the methods that have both. The methods disagree on it if two put it in opposite orders, each by more than any stated margin, and it's otherwise too close to tell if one is within that margin. Signs are counted likewise. A percentage is null where the mean size is within the margin. Agreement between methods doesn't show that they're right.", "quantities": [{"quantity": "the free-energy barrier at 25 °C, in kJ/mol, as the largest rise from the separate reactants, their complex or an intermediate", "methods_and_checks": ["Each cluster is a free molecule, whose name gives the bond that breaks after a dash, or as atoms 1 and 2 of its SMILES, and one step's rate isn't a film's etch rate. The functionals' values are def2-TZVPD single points by PySCF 2.15.1, in SMD water unless another continuum is named, on B3LYP-D4's structures, which a learned potential proposed, and with B3LYP-D4's vibrations. Any CCSD(T) is Psi4 1.11's DLPNO, with MP2's correction to the basis limit and ωB97M-V's solvation. The separate reactants are the cluster alone, and the etchant with its waters, each at 1 mol/L but for water, which is pure. Every method's barrier is along the path whose top is the lowest found by ωB97M-V, though it may start from a minimum beside that path, and every method's highest free energy is on that same path, which needn't be the lowest by the other methods. These calculations missed their check against measurements. ωB97M-V's barriers are 13 kJ/mol (17%) off on average for molecules in water, and order 49 of 53 clearly different pairs rightly, but its differences are about as far off as the measured ones are large. Against films' etch rates it's 27 kJ/mol (30%) off for Si, Ge and their compounds, and 44 (54%) too low for metals' oxides. It orders only 24 of 35 clear pairs of films rightly, and wrongly makes nitride faster than silica in dilute HF, and Ge slower than Si in H₂O₂.", "In our oxidations by peroxides, ωB97M-V is on average 14 kJ/mol (about 12% of the barrier) above CCSD(T) at 100 highest saddles whose O–O is over 1.7 Å, by up to 49, but on average level with it at 292 shorter ones. So a barrier with a long O–O is probably too high, and its choice between two mechanisms with unlike O–O lengths is unreliable.", "The products' complex is the lowest oxidised form that was found, which may lie further steps beyond the last saddle."], "members": [{"member": "Si(SiH₃)(OH)₂–SiH₃", "note": "Oxidation in several steps.", "ωB97M-V": 17.9, "PBE0-D3(BJ)": 29.2, "r²SCAN-D4": 26.5, "LC-ωPBE-D3(BJ)": 36.7, "CCSD(T)": 21.8, "ωB97M-V in C-PCM": 22.9}, {"member": "Si(SiH₃)F₂–SiH₃", "note": "Oxidation in several steps.", "ωB97M-V": 27.7, "PBE0-D3(BJ)": 27.2, "r²SCAN-D4": 23.3, "LC-ωPBE-D3(BJ)": 40.6, "CCSD(T)": 28.5, "ωB97M-V in C-PCM": 30.1}], "agreement": {"margin": 4.0, "all methods": {"on_each_member's_sign": {"agree": 2, "disagree": 0}, "on_each_pair's_order": {"agree": 0, "disagree": 0, "too_close_to_tell": 1}}, "PBE0-D3(BJ) against ωB97M-V": {"on_each_member's_sign": {"agree": 2, "disagree": 0}, "on_each_pair's_order": {"agree": 0, "disagree": 0, "too_close_to_tell": 1}, "mean_difference": 5.4, "mean_absolute_difference_as_percent_of_the_mean_size": 25.9, "mean_absolute_difference_in_changes_between_members_as_percent_of_their_mean_size": 120.4}, "r²SCAN-D4 against ωB97M-V": {"on_each_member's_sign": {"agree": 2, "disagree": 0}, "on_each_pair's_order": {"agree": 0, "disagree": 0, "too_close_to_tell": 1}, "mean_difference": 2.1, "mean_absolute_difference_as_percent_of_the_mean_size": 28.5, "mean_absolute_difference_in_changes_between_members_as_percent_of_their_mean_size": 132.7}, "LC-ωPBE-D3(BJ) against ωB97M-V": {"on_each_member's_sign": {"agree": 2, "disagree": 0}, "on_each_pair's_order": {"agree": 0, "disagree": 0, "too_close_to_tell": 1}, "mean_difference": 15.9, "mean_absolute_difference_as_percent_of_the_mean_size": 69.5, "mean_absolute_difference_in_changes_between_members_as_percent_of_their_mean_size": 60.2}, "CCSD(T) against ωB97M-V": {"on_each_member's_sign": {"agree": 2, "disagree": 0}, "on_each_pair's_order": {"agree": 1, "disagree": 0}, "mean_difference": 2.35, "mean_absolute_difference_as_percent_of_the_mean_size": 10.3, "mean_absolute_difference_in_changes_between_members_as_percent_of_their_mean_size": 31.6}, "ωB97M-V in C-PCM against ωB97M-V": {"on_each_member's_sign": {"agree": 2, "disagree": 0}, "on_each_pair's_order": {"agree": 1, "disagree": 0}, "mean_difference": 3.7, "mean_absolute_difference_as_percent_of_the_mean_size": 16.2, "mean_absolute_difference_in_changes_between_members_as_percent_of_their_mean_size": 26.5}}}, {"quantity": "the path's highest free energy above the separate reactants at 25 °C, in kJ/mol", "methods_and_checks": ["Each cluster is a free molecule, whose name gives the bond that breaks after a dash, or as atoms 1 and 2 of its SMILES, and one step's rate isn't a film's etch rate. The functionals' values are def2-TZVPD single points by PySCF 2.15.1, in SMD water unless another continuum is named, on B3LYP-D4's structures, which a learned potential proposed, and with B3LYP-D4's vibrations. Any CCSD(T) is Psi4 1.11's DLPNO, with MP2's correction to the basis limit and ωB97M-V's solvation. The separate reactants are the cluster alone, and the etchant with its waters, each at 1 mol/L but for water, which is pure. Every method's barrier is along the path whose top is the lowest found by ωB97M-V, though it may start from a minimum beside that path, and every method's highest free energy is on that same path, which needn't be the lowest by the other methods. These calculations missed their check against measurements. ωB97M-V's barriers are 13 kJ/mol (17%) off on average for molecules in water, and order 49 of 53 clearly different pairs rightly, but its differences are about as far off as the measured ones are large. Against films' etch rates it's 27 kJ/mol (30%) off for Si, Ge and their compounds, and 44 (54%) too low for metals' oxides. It orders only 24 of 35 clear pairs of films rightly, and wrongly makes nitride faster than silica in dilute HF, and Ge slower than Si in H₂O₂.", "In our oxidations by peroxides, ωB97M-V is on average 14 kJ/mol (about 12% of the barrier) above CCSD(T) at 100 highest saddles whose O–O is over 1.7 Å, by up to 49, but on average level with it at 292 shorter ones. So a barrier with a long O–O is probably too high, and its choice between two mechanisms with unlike O–O lengths is unreliable.", "The products' complex is the lowest oxidised form that was found, which may lie further steps beyond the last saddle."], "members": [{"member": "Si(SiH₃)(OH)₂–SiH₃", "ωB97M-V": 14.4, "PBE0-D3(BJ)": 20.6, "r²SCAN-D4": 12.3, "LC-ωPBE-D3(BJ)": 36.7, "CCSD(T)": 18.1, "ωB97M-V in C-PCM": 8.7}, {"member": "Si(SiH₃)F₂–SiH₃", "ωB97M-V": 21.6, "PBE0-D3(BJ)": 27.2, "r²SCAN-D4": 23.3, "LC-ωPBE-D3(BJ)": 28.3, "CCSD(T)": 28.5, "ωB97M-V in C-PCM": 21.9}], "agreement": {"margin": 4.0, "all methods": {"on_each_member's_sign": {"agree": 2, "disagree": 0}, "on_each_pair's_order": {"agree": 0, "disagree": 1}}, "PBE0-D3(BJ) against ωB97M-V": {"on_each_member's_sign": {"agree": 2, "disagree": 0}, "on_each_pair's_order": {"agree": 1, "disagree": 0}, "mean_difference": 5.9, "mean_absolute_difference_as_percent_of_the_mean_size": 32.8, "mean_absolute_difference_in_changes_between_members_as_percent_of_their_mean_size": 8.3}, "r²SCAN-D4 against ωB97M-V": {"on_each_member's_sign": {"agree": 2, "disagree": 0}, "on_each_pair's_order": {"agree": 1, "disagree": 0}, "mean_difference": -0.2, "mean_absolute_difference_as_percent_of_the_mean_size": 10.6, "mean_absolute_difference_in_changes_between_members_as_percent_of_their_mean_size": 52.8}, "LC-ωPBE-D3(BJ) against ωB97M-V": {"on_each_member's_sign": {"agree": 2, "disagree": 0}, "on_each_pair's_order": {"agree": 0, "disagree": 1}, "mean_difference": 14.5, "mean_absolute_difference_as_percent_of_the_mean_size": 80.6, "mean_absolute_difference_in_changes_between_members_as_percent_of_their_mean_size": 216.7}, "CCSD(T) against ωB97M-V": {"on_each_member's_sign": {"agree": 2, "disagree": 0}, "on_each_pair's_order": {"agree": 1, "disagree": 0}, "mean_difference": 5.3, "mean_absolute_difference_as_percent_of_the_mean_size": 29.4, "mean_absolute_difference_in_changes_between_members_as_percent_of_their_mean_size": 44.4}, "ωB97M-V in C-PCM against ωB97M-V": {"on_each_member's_sign": {"agree": 2, "disagree": 0}, "on_each_pair's_order": {"agree": 1, "disagree": 0}, "mean_difference": -2.7, "mean_absolute_difference_as_percent_of_the_mean_size": 16.7, "mean_absolute_difference_in_changes_between_members_as_percent_of_their_mean_size": 83.3}}}]}